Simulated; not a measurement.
{"formula": "Gd2Pd6Si", "space_group": "R-3m", "property": "magnetic ground state among collinear orders", "method": {"name": "r²SCAN", "program": "dft", "known_error": "On compounds whose moments are Gd's in our tests, it told rightly whether a magnet has a net moment or is an antiferromagnet in 74 of 88, and gave a net moment to 14 of the 68 antiferromagnets. Its competing phases and elements may have used any of our builds. Put on one zero, their energies agreed within 0.13 meV per atom in nine of ten, but about one magnetic run in fifty ended in another state."}, "notes": ["The moments are spins alone, and a site's is that within a sphere whose radius is about 0.4 of its atom's shortest bond.", "The polarisation is averaged over about 0.1 eV.", "r²SCAN can choose the wrong magnetic order in a metal."], "caution": "Some of these results are doubtful; see the notes after them.", "values": {"magnetic_order": "ferromagnetic", "kind_of_order_is_decided_in_this_method": false, "net_moment_μB_per_formula_unit": 14.3, "magnetisation_T": 1.05, "site_moments_μB": {"Gd": 7.04}, "spin_polarisation_at_fermi_level_percent": 2, "list_of_orders": [{"order": "spins opposed in all of the Gd–Gd pairs at 3.93 Å and all at 4.81 Å", "energy_meV_per_magnetic_atom": -0.2}, {"order": "parallel spins", "energy_meV_per_magnetic_atom": 0}, {"order": "spins opposed in 1/3 of the Gd–Gd pairs at 3.93 Å and 2/3 at 4.81 Å", "energy_meV_per_magnetic_atom": 1.7}, {"order": "spins opposed in 2/3 of the Gd–Gd pairs at 3.93 Å and 1/3 at 4.81 Å", "energy_meV_per_magnetic_atom": 2.3}]}, "structure": {"cell": {"a": 5.709, "c": 16.902}, "sites": [["Gd", "6c", 0, 0, 0.2702], ["Pd", "18h", 0.164, 0.836, 0.5664], ["Si", "3a", 0, 0, 0]], "relaxed_in": "r²SCAN", "starting_structure": "a guess, made by putting other elements into another crystal's structure, and relaxing or resizing it with learned potentials"}, "ground_state": {"method": "r²SCAN", "program": "dft", "energy_above_hull_meV_per_atom": 0}, "notes_on_the_results": {"notes": ["By their coarse meshes of k-points, the list's energies can be several meV off.", "The magnetic order is undecided, since the lowest states are too close to rank with confidence. One of them has opposed spins and no net moment, and the values are for another.", "No state is clearly lower than this one, of those found from eight collinear starts. The list's distances and energies, per Gd, are from rougher runs with fewer k-points, on the structure relaxed from parallel spins. With the full k-points, and relaxed only where that promised a gain, the best other state lies 0.1 meV per Gd lower. That is so slight that parallel spins are shown by convention. The list leaves out further states, from +2.4 up."]}}